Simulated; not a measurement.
{"material": "Pnma PtSi(101) on Pnnm PtO₂(010)", "family": "metals on semiconductors and insulators", "design": {"substrate": "PtO2", "film": "PtSi", "fit": 1}, "method": "One abrupt interface between two stoichiometric slabs in vacuum, at 0 K, with the film strained to the substrate. Indices are on the axes of each space group's standard setting. Each crystal was relaxed beforehand in r²SCAN+rVV10 in VASP. The learned potential PET-MAD ranked its faces and endings, and with D3 chose the arrangement, and but for magnetic metals and some other magnets set the film's thinning and inner displacements and each slab's far face, which DFT holds as they are. r²SCAN+rVV10 in our DFT code (PAW, 480 eV, dipole correction) relaxed up to 6 Å on each side of the interface, and the same atoms of each slab alone, for up to three pairs of endings. The values are those of the pair with the highest work of separation less the cost of its two cuts, which is the potential's less what the bare slabs gain in DFT. Band edges are those of the unstrained bulk crystals in HSE06, plus any spin–orbit shift from r²SCAN in VASP, lined up by the atoms' potentials in each slab's middle, and followed to the interface along any field there.", "check_against_measurements": {"summary": "The barriers were compared with published measurements on 249 pairs, whatever face was measured and with a pair's two barriers related by its measured gap, and were 0.45 eV off for electrons and 0.53 for holes (root mean square), with the largest misses on wide gaps. Their differences between two substrates under one metal beat predicting none, though for electrons only narrowly without the gaps of over 5 eV, but those between two metals on one substrate didn't: they were 0.44 eV off against 0.38, though 70% of those measured at 0.2 eV or more had the right sign. The works were compared with those of 62 pairs, mostly from liquid drops on ceramics or glass and then raised by 28% (the median by which the solid metals' calculated surface energies exceed their liquids' measured surface tensions), and were 0.76 J/m² too high on average, most of all on nitrides, SiC and diamond, and their differences were worse than predicting none (1.04 against 0.54 J/m²). The dipole is unchecked. Where two metals' barriers were calculated to differ by 0.65 eV or more, the measured difference was typically a third of that, so a ranking of metals is the calculation's, and may not hold in real contacts. The 25 electron barriers that were calculated at 0.6 eV or less, with 1.5 eV or more for holes, were 0.5 eV too low on average. About a fifth of the library was added after this comparison: most of its magnets, ordered alloys and semimetals, every crystal of over 24 atoms, and those with Pr, Nd or a noble gas. Eleven electron barriers with those metals, seven of them Cr's, were then 0.77 eV off, or 0.43 without Cr on BN, which was 2.2 eV too low. Three more were stopped unfinished.", "properties": {"electron barrier": {"bar": "missed, with an error in a change of substrate of 0.63 eV, against a bar of 0.40 and 1.31 for predicting no change", "least_change_taken_as_resolved": "0.65 eV"}, "hole barrier": {"bar": "missed, with an error in a change of substrate of 0.80 eV, against a bar of 0.40 and 1.71 for predicting no change", "least_change_taken_as_resolved": "0.8 eV"}}, "failed": {"a barrier's change between two metals on one substrate": "an error of 0.44 eV, against a bar of 0.40 and 0.38 for predicting no change", "work of separation": "an error in a change of 1.04 J/m², against a bar of 0.45 and 0.54 for predicting no change"}}, "known_limit": "Against measurements of liquid metals on crystals with a gap, this method's works of separation did worse than predicting no change. They are those of ideal, clean faces, and can be many times the measured ones, above all on diamond, SiC and nitrides.", "warnings": ["Nothing tests how far the two crystals would react in time, or whether this interface could be grown. Other faces, endings or oxygen contents can give very different values."], "caution": "Some of these results are doubtful; see the notes after them.", "substrate": {"formula": "PtO2", "space_group": "Pnnm", "lattice_lengths_A": [4.501, 4.525, 3.154], "face": "(010)", "cells_in_the_ending": 1, "outer_planes_before_relaxing": "O, Pt at 1.1 Å, O₂ at 2.2 Å (the cut goes through a plane of O₂, and leaves it partly filled, with O)", "on_the_relaxed_bare_face": "each element's outermost atom lies at a depth of 0.0 Å for O and 1.1 Å for Pt", "hse06_gap_eV": 2.11, "r2scan_rvv10_gap_without_spin_orbit_coupling_eV": 0.87, "spin_orbit_coupling_included": true, "bare_ionisation_energy_eV": 8.48, "bare_electron_affinity_eV": 6.37}, "film": {"formula": "PtSi", "space_group": "Pnma", "lattice_lengths_A": [5.611, 3.606, 5.932], "face": "(101)", "cells_in_the_ending": 1, "outer_planes_before_relaxing": "Pt₂Si, Si at 0.9 Å, Si at 1.7 Å, Pt₂Si at 2.5 Å", "on_the_relaxed_bare_face": "each element's outermost atom lies at a depth of 0.0 Å for Si and 0.5 Å for Pt", "note": "The lattice lengths are the unstrained crystal's, and the bare levels the strained film's.", "bare_work_function_eV": 5.11}, "fit": "3 cells of PtSi(101) on 6 of PtO₂(010), with [1-1-1] along [100], in 85.2 Å² and 252 atoms; the film is strained by +0.9% and −4.4% in the plane and +2.0% along its normal", "values": {"electron_barrier_eV": 0.95, "hole_barrier_eV": 1.16, "work_of_separation_J_per_m2": 2.97, "shortest_distance_across_A": 1.64, "interface_dipole_eV": -2.21}, "standard_errors": {}, "definitions": {"electron_barrier_eV": "The substrate's conduction edge less the Fermi level.", "hole_barrier_eV": "The Fermi level less the substrate's valence edge.", "work_of_separation_J_per_m2": "The energy to part the interface into two relaxed slabs, with the film still strained.", "shortest_distance_across_A": "The shortest distance between an atom of the substrate and one of the film.", "interface_dipole_eV": "How far joining raises the film's levels against the substrate's, from where a common vacuum level puts them."}, "search": ["the learned potential PET-MAD, with D3's dispersion, relaxed 32 placings, and has a work of separation of 2.76 J/m² for this one", "PtO₂ ends, before relaxing and in one cell of its face, in O, Pt at 1.1 Å, O₂ at 2.2 Å (the cut goes through a plane of O₂, and leaves it partly filled, with O)", "PtSi ends, before relaxing and in one cell of its face, in Pt₂Si, Si at 0.9 Å, Si at 1.7 Å, Pt₂Si at 2.5 Å"], "other_endings": [], "bonding": "shortest distance across 1.64 Å (Si–O, the film's atom first); contacts within 1.17 times their covalent radii and 0.7 Å of both atoms' shortest: Si–O 5.9 per nm² at 1.64–1.71 Å, Pt–O 3.5 per nm² at 2.16–2.28 Å, Si–Pt 1.2 per nm² at 2.32 Å, Pt–Pt 5.9 per nm² at 2.64–2.92 Å", "structure": {"cell_A": [[0.0, 9.003, 0.0], [-9.463, -4.501, 0.0], [0.0, 0.0, 48.0]], "symbols": "O Pt O O Pt O O Pt O O Pt O O Pt O O Pt O O Pt O O Pt O O Pt O O Pt O O Pt O O Pt O O Pt O O Pt O O Pt O O Pt O O Pt O O Pt O O Pt O O Pt O O Pt O O Pt O O Pt O O Pt O O Pt O O Pt O O Pt O O Pt O O Pt O O Pt O O Pt O O Pt O O Pt O O Pt O O Pt O O Pt O O Pt O O Pt O O Pt O O Pt O O Pt O O Pt O O Pt O O Pt O O Pt O O Pt O O Pt O O Pt O O Pt O O Pt O O Pt O O Pt O O Pt O O Pt O O Pt O O Pt O O Pt O O Pt O O Pt O O Pt O Pt Pt Si Si Si Si Pt Pt Pt Pt Si Si Si Si Pt Pt Pt Pt Si Si Si Si Pt Pt Pt Pt Si Si Si Si Pt Pt Pt Pt Si Si Si Si Pt Pt Pt Pt Si Si Si Si Pt Pt Pt Pt Si Si Si Si Pt Pt Pt Pt Si Si Si Si Pt Pt Pt Pt Si Si Si Si Pt Pt", "substrate_atoms": 180, "positions_from_the_learned_potential_A": [[-6.31, 2.66, 6.67], [-4.73, 2.21, 7.76], [-6.31, 1.61, 8.84], [-4.73, 3.91, 8.81], [-6.31, 0.0, 9.97], [-4.73, 0.63, 11.05], [-6.31, 2.89, 11.14], [-4.73, 2.25, 12.22], [-6.31, 1.62, 13.3], [-4.73, 3.87, 13.39], [-6.31, -0.0, 14.48], [-4.73, 0.63, 15.56], [-6.31, 2.88, 15.66], [-4.73, 2.25, 16.74], [-6.31, 1.62, 17.83], [-4.73, 3.87, 17.92], [-6.31, -0.0, 19.0], [-4.73, 0.63, 20.09], [-6.31, 2.88, 20.18], [-4.73, 2.25, 21.27], [-6.31, 1.62, 22.35], [-4.73, 3.87, 22.44], [-6.31, 0.01, 23.51], [-4.73, 0.71, 24.53], [-6.31, 3.02, 24.8], [-4.71, 2.23, 25.78], [-6.33, 1.43, 26.61], [-4.69, 3.38, 27.42], [-6.23, -0.09, 28.03], [-4.74, 0.97, 28.88], [-6.31, -1.84, 6.67], [-4.73, 6.72, 7.76], [-6.31, -2.89, 8.84], [-4.73, -0.59, 8.81], [-6.31, 4.5, 9.97], [-4.73, 5.13, 11.05], [-6.31, -1.61, 11.14], [-4.73, 6.75, 12.22], [-6.31, -2.88, 13.3], [-4.73, -0.63, 13.39], [-6.31, 4.5, 14.48], [-4.73, 5.13, 15.56], [-6.31, -1.62, 15.66], [-4.73, 6.75, 16.74], [-6.31, -2.88, 17.83], [-4.73, -0.63, 17.92], [-6.31, 4.5, 19.0], [-4.73, 5.13, 20.09], [-6.31, -1.62, 20.18], [-4.73, 6.75, 21.27], [-6.31, -2.88, 22.35], [-4.73, -0.63, 22.44], [-6.31, 4.51, 23.51], [-4.73, 5.15, 24.56], [-6.3, -1.51, 24.79], [-4.71, 6.69, 25.76], [-6.28, 5.91, 26.67], [-4.67, -0.88, 27.13], [-6.32, 4.32, 28.09], [-4.81, 5.29, 28.91], [-3.16, 2.66, 6.67], [-1.58, 2.21, 7.76], [-3.16, 1.61, 8.84], [-1.58, 3.91, 8.81], [-3.16, 0.0, 9.97], [-1.58, 0.63, 11.05], [-3.15, 2.89, 11.14], [-1.58, 2.25, 12.22], [-3.15, 1.62, 13.3], [-1.58, 3.87, 13.39], [-3.15, -0.0, 14.48], [-1.58, 0.63, 15.56], [-3.15, 2.88, 15.66], [-1.58, 2.25, 16.74], [-3.15, 1.62, 17.83], [-1.58, 3.87, 17.92], [-3.15, -0.0, 19.0], [-1.58, 0.63, 20.09], [-3.15, 2.88, 20.18], [-1.58, 2.25, 21.27], [-3.15, 1.62, 22.35], [-1.58, 3.87, 22.44], [-3.15, 0.02, 23.52], [-1.59, 0.71, 24.54], [-3.13, 3.01, 24.83], [-1.56, 2.24, 25.82], [-3.13, 1.34, 26.67], [-1.51, 3.4, 27.51], [-3.18, -0.12, 28.2], [-1.7, 0.91, 29.22], [-3.16, 7.17, 6.67], [-1.58, 6.72, 7.76], [-3.16, 6.11, 8.84], [-1.58, -0.59, 8.81], [-3.16, 4.5, 9.97], [-1.58, 5.13, 11.05], [-3.15, 7.39, 11.14], [-1.58, 6.75, 12.22], [-3.15, 6.12, 13.3], [-1.58, -0.63, 13.39], [-3.15, 4.5, 14.48], [-1.58, 5.13, 15.56], [-3.15, 7.38, 15.66], [-1.58, 6.75, 16.74], [-3.15, 6.12, 17.83], [-1.58, -0.63, 17.92], [-3.15, 4.5, 19.0], [-1.58, 5.13, 20.09], [-3.15, 7.38, 20.18], [-1.58, 6.75, 21.27], [-3.15, 6.12, 22.35], [-1.58, -0.63, 22.44], [-3.15, 4.51, 23.52], [-1.58, 5.19, 24.55], [-3.15, 7.48, 24.78], [-1.59, 6.72, 25.81], [-3.16, 5.83, 26.69], [-1.59, 7.9, 27.46], [-3.14, 4.34, 28.28], [-1.52, 5.44, 29.11], [-0.0, 2.66, 6.67], [-7.89, -2.29, 7.76], [-0.0, 1.61, 8.84], [-7.89, -0.59, 8.81], [-0.0, 0.0, 9.97], [-7.89, 5.13, 11.05], [-0.0, 2.89, 11.14], [-7.89, -2.25, 12.22], [0.0, 1.62, 13.3], [-7.89, -0.63, 13.39], [0.0, 0.0, 14.48], [-7.89, 5.13, 15.56], [0.0, 2.88, 15.66], [-7.89, -2.25, 16.74], [0.0, 1.62, 17.83], [-7.89, -0.63, 17.92], [0.0, 0.0, 19.0], [-7.89, 5.13, 20.09], [0.0, 2.88, 20.18], [-7.89, -2.25, 21.27], [0.0, 1.62, 22.35], [-7.89, -0.63, 22.44], [-0.01, 0.02, 23.52], [-7.88, 5.17, 24.55], [-9.45, -1.51, 24.79], [-7.87, -2.28, 25.78], [-0.01, 1.29, 26.58], [-7.87, -1.01, 27.31], [-0.06, 8.98, 28.16], [-7.88, -3.48, 28.75], [-0.0, 7.17, 6.67], [-7.89, 2.21, 7.76], [-0.0, 6.11, 8.84], [-7.89, 3.91, 8.81], [-0.0, 4.5, 9.97], [-7.89, 0.63, 11.05], [-0.0, 7.39, 11.14], [-7.89, 2.25, 12.22], [0.0, 6.12, 13.3], [-7.89, 3.87, 13.39], [0.0, 4.5, 14.48], [-7.89, 0.63, 15.56], [0.0, 7.38, 15.66], [-7.89, 2.25, 16.74], [0.0, 6.12, 17.83], [-7.89, 3.87, 17.92], [0.0, 4.5, 19.0], [-7.89, 0.63, 20.09], [0.0, 7.38, 20.18], [-7.89, 2.25, 21.27], [0.0, 6.12, 22.35], [-7.89, 3.87, 22.44], [-0.0, 4.52, 23.51], [-7.88, 0.68, 24.53], [-0.04, 7.49, 24.77], [-7.92, 2.22, 25.73], [-0.01, 5.81, 26.57], [-8.0, 3.42, 27.36], [-9.41, -0.05, 28.17], [-7.76, 1.05, 28.78], [-5.75, -0.04, 41.25], [-5.76, 4.51, 41.2], [-3.47, -0.76, 41.33], [-4.88, 2.33, 40.66], [-7.21, 3.51, 39.7], [-5.41, -0.85, 39.1], [-6.33, 1.38, 38.78], [-3.17, 7.46, 38.75], [-7.21, 3.61, 37.23], [-4.03, 0.65, 37.17], [-4.96, 2.85, 37.01], [-3.15, 7.47, 36.36], [-5.48, -0.38, 35.53], [-6.83, 2.68, 34.81], [-4.55, 6.44, 34.71], [-4.53, 1.93, 34.66], [-5.53, -0.4, 33.21], [-5.4, 4.13, 33.18], [-3.29, -1.04, 32.85], [-4.52, 2.1, 32.19], [-7.35, 2.57, 29.38], [-5.48, -1.12, 29.97], [-6.03, 1.02, 30.84], [-3.28, 7.3, 30.58], [-8.9, -1.54, 41.25], [-8.91, 3.01, 41.2], [-6.63, -2.26, 41.33], [-8.03, 0.83, 40.66], [-0.9, 6.51, 39.7], [-8.57, -2.35, 39.1], [-0.02, 4.38, 38.78], [-6.33, 5.95, 38.75], [-0.9, 6.61, 37.23], [-7.18, -0.85, 37.17], [-8.11, 1.35, 37.01], [-6.31, 5.97, 36.36], [-8.63, -1.88, 35.53], [-0.58, 5.74, 34.86], [-7.73, 4.91, 34.72], [-7.79, 0.39, 34.73], [-8.7, -1.97, 33.2], [-8.67, 2.5, 33.22], [-6.42, -2.64, 32.91], [-7.77, 0.46, 32.25], [-0.76, 5.84, 30.57], [-8.06, -3.13, 30.38], [-9.03, -0.86, 30.69], [-5.72, 5.77, 30.83], [-2.59, 1.46, 41.25], [-2.6, 6.01, 41.2], [-0.32, 0.74, 41.33], [-1.72, 3.83, 40.66], [-4.06, 5.01, 39.7], [-2.26, 0.65, 39.1], [-3.18, 2.88, 38.78], [-0.02, 8.96, 38.75], [-4.05, 5.11, 37.23], [-0.87, 2.15, 37.17], [-1.8, 4.35, 37.01], [-9.46, 4.47, 36.36], [-2.32, 1.12, 35.53], [-3.71, 4.22, 34.93], [-1.51, 8.0, 34.66], [-1.5, 3.51, 34.63], [-2.26, 1.2, 32.9], [-2.01, 5.85, 32.73], [-9.44, -4.26, 32.73], [-1.34, 3.51, 32.16], [-3.72, 4.73, 31.54], [-1.8, 0.09, 30.71], [-2.92, 2.84, 30.53], [-9.14, 3.53, 30.65]], "relaxed_positions_A": [[-6.31, 2.66, 6.67], [-4.73, 2.21, 7.76], [-6.31, 1.61, 8.84], [-4.73, 3.91, 8.81], [-6.31, 0.0, 9.97], [-4.73, 0.63, 11.05], [-6.31, 2.89, 11.14], [-4.73, 2.25, 12.22], [-6.31, 1.62, 13.3], [-4.73, 3.87, 13.39], [-6.31, 0.0, 14.48], [-4.73, 0.63, 15.56], [-6.31, 2.88, 15.66], [-4.73, 2.25, 16.74], [-6.31, 1.62, 17.83], [-4.73, 3.87, 17.92], [-6.31, 0.0, 19.0], [-4.73, 0.63, 20.09], [-6.31, 2.88, 20.18], [-4.73, 2.25, 21.27], [-6.31, 1.62, 22.35], [-4.73, 3.87, 22.44], [-6.3, -0.01, 23.51], [-4.72, 0.64, 24.57], [-6.24, 2.88, 24.66], [-4.69, 2.22, 25.78], [-6.3, 1.43, 26.6], [-4.64, 3.67, 27.16], [-6.28, -0.04, 28.02], [-4.86, 1.08, 28.93], [-6.31, -1.84, 6.67], [-4.73, 6.72, 7.76], [-6.31, -2.89, 8.84], [-4.73, -0.59, 8.81], [-6.31, 4.5, 9.97], [-4.73, 5.13, 11.05], [-6.31, -1.61, 11.14], [-4.73, 6.75, 12.22], [-6.31, -2.88, 13.3], [-4.73, -0.63, 13.39], [-6.31, 4.5, 14.48], [-4.73, 5.13, 15.56], [-6.31, -1.62, 15.66], [-4.73, 6.75, 16.74], [-6.31, -2.88, 17.83], [-4.73, -0.63, 17.92], [-6.31, 4.5, 19.0], [-4.73, 5.13, 20.09], [-6.31, -1.62, 20.18], [-4.73, 6.75, 21.27], [-6.31, -2.88, 22.35], [-4.73, -0.63, 22.44], [-6.29, 4.5, 23.52], [-4.72, 5.13, 24.61], [-6.3, -1.59, 24.72], [-4.7, 6.74, 25.77], [-6.25, 6.11, 26.78], [-4.69, -0.71, 27.01], [-6.25, 4.41, 28.06], [-4.72, 5.37, 28.94], [-3.16, 2.66, 6.67], [-1.58, 2.21, 7.76], [-3.16, 1.61, 8.84], [-1.58, 3.91, 8.81], [-3.16, 0.0, 9.97], [-1.58, 0.63, 11.05], [-3.15, 2.89, 11.14], [-1.58, 2.25, 12.22], [-3.15, 1.62, 13.3], [-1.58, 3.87, 13.39], [-3.15, 0.0, 14.48], [-1.58, 0.63, 15.56], [-3.15, 2.88, 15.66], [-1.58, 2.25, 16.74], [-3.15, 1.62, 17.83], [-1.58, 3.87, 17.92], [-3.15, 0.0, 19.0], [-1.58, 0.63, 20.09], [-3.15, 2.88, 20.18], [-1.58, 2.25, 21.27], [-3.15, 1.62, 22.35], [-1.58, 3.87, 22.44], [-3.15, 0.0, 23.52], [-1.58, 0.65, 24.59], [-3.11, 2.94, 24.78], [-1.55, 2.23, 25.83], [-3.14, 1.52, 26.85], [-1.49, 3.39, 27.53], [-3.3, -0.01, 28.25], [-2.2, 1.12, 29.55], [-3.16, 7.17, 6.67], [-1.58, 6.72, 7.76], [-3.16, 6.11, 8.84], [-1.58, -0.59, 8.81], [-3.16, 4.5, 9.97], [-1.58, 5.13, 11.05], [-3.15, 7.39, 11.14], [-1.58, 6.75, 12.22], [-3.15, 6.12, 13.3], [-1.58, -0.63, 13.39], [-3.15, 4.5, 14.48], [-1.58, 5.13, 15.56], [-3.15, 7.38, 15.66], [-1.58, 6.75, 16.74], [-3.15, 6.12, 17.83], [-1.58, -0.63, 17.92], [-3.15, 4.5, 19.0], [-1.58, 5.13, 20.09], [-3.15, 7.38, 20.18], [-1.58, 6.75, 21.27], [-3.15, 6.12, 22.35], [-1.58, -0.63, 22.44], [-3.14, 4.51, 23.54], [-1.56, 5.16, 24.63], [-3.12, 7.42, 24.73], [-1.57, 6.8, 25.85], [-3.13, 6.02, 26.83], [-1.67, 8.08, 27.5], [-3.11, 4.36, 28.28], [-1.51, 5.41, 29.21], [-0.0, 2.66, 6.67], [-7.89, -2.29, 7.76], [-0.0, 1.61, 8.84], [-7.89, -0.59, 8.81], [-0.0, 0.0, 9.97], [-7.89, 5.13, 11.05], [-0.0, 2.89, 11.14], [-7.89, -2.25, 12.22], [0.0, 1.62, 13.3], [-7.89, -0.63, 13.39], [0.0, 0.0, 14.48], [-7.89, 5.13, 15.56], [0.0, 2.88, 15.66], [-7.89, -2.25, 16.74], [0.0, 1.62, 17.83], [-7.89, -0.63, 17.92], [0.0, 0.0, 19.0], [-7.89, 5.13, 20.09], [0.0, 2.88, 20.18], [-7.89, -2.25, 21.27], [0.0, 1.62, 22.35], [-7.89, -0.63, 22.44], [0.0, 0.01, 23.53], [-7.86, 5.11, 24.61], [-9.47, -1.61, 24.73], [-7.87, -2.27, 25.78], [-0.01, 1.31, 26.6], [-7.91, -0.76, 27.07], [-0.1, 9.12, 28.2], [-7.85, -3.42, 28.66], [-0.0, 7.17, 6.67], [-7.89, 2.21, 7.76], [-0.0, 6.11, 8.84], [-7.89, 3.91, 8.81], [-0.0, 4.5, 9.97], [-7.89, 0.63, 11.05], [-0.0, 7.39, 11.14], [-7.89, 2.25, 12.22], [0.0, 6.12, 13.3], [-7.89, 3.87, 13.39], [0.0, 4.5, 14.48], [-7.89, 0.63, 15.56], [0.0, 7.38, 15.66], [-7.89, 2.25, 16.74], [0.0, 6.12, 17.83], [-7.89, 3.87, 17.92], [0.0, 4.5, 19.0], [-7.89, 0.63, 20.09], [0.0, 7.38, 20.18], [-7.89, 2.25, 21.27], [0.0, 6.12, 22.35], [-7.89, 3.87, 22.44], [-0.01, 4.49, 23.52], [-7.9, 0.59, 24.54], [-0.01, 7.42, 24.72], [-7.85, 2.18, 25.64], [0.04, 6.06, 26.76], [-7.74, 3.47, 27.1], [-9.42, -0.06, 28.19], [-7.82, 1.15, 28.81], [-5.89, -0.03, 41.24], [-5.9, 4.52, 41.19], [-3.62, -0.75, 41.33], [-5.02, 2.34, 40.65], [-7.35, 3.52, 39.69], [-5.56, -0.84, 39.09], [-6.47, 1.39, 38.78], [-3.31, 7.47, 38.75], [-7.35, 3.62, 37.23], [-4.17, 0.66, 37.16], [-5.1, 2.86, 37.0], [-3.3, 7.48, 36.35], [-5.62, -0.37, 35.52], [-6.99, 2.67, 34.8], [-4.7, 6.42, 34.72], [-4.67, 1.91, 34.68], [-5.65, -0.44, 33.21], [-5.58, 4.05, 33.17], [-3.44, -1.07, 32.75], [-4.68, 2.01, 32.21], [-8.01, 2.8, 28.65], [-5.63, -1.27, 29.87], [-6.1, 0.87, 30.79], [-3.36, 7.24, 30.45], [-9.05, -1.53, 41.24], [-9.06, 3.02, 41.19], [-6.77, -2.25, 41.33], [-8.18, 0.84, 40.65], [-1.04, 6.52, 39.69], [-8.71, -2.34, 39.09], [-0.17, 4.39, 38.78], [-6.47, 5.97, 38.75], [-1.04, 6.62, 37.23], [-7.32, -0.84, 37.16], [-8.26, 1.36, 37.0], [-6.45, 5.98, 36.35], [-8.77, -1.87, 35.52], [-0.73, 5.73, 34.84], [-7.87, 4.9, 34.73], [-7.93, 0.4, 34.72], [-8.81, -1.98, 33.19], [-8.8, 2.49, 33.18], [-6.56, -2.66, 32.91], [-7.9, 0.46, 32.21], [-0.8, 5.82, 30.71], [-8.23, -3.15, 30.27], [-9.12, -0.93, 30.67], [-5.91, 5.68, 30.86], [-2.74, 1.47, 41.24], [-2.75, 6.02, 41.19], [-0.46, 0.75, 41.33], [-1.87, 3.84, 40.65], [-4.2, 5.02, 39.69], [-2.4, 0.66, 39.09], [-3.32, 2.89, 38.78], [-0.16, 8.97, 38.75], [-4.2, 5.12, 37.23], [-1.01, 2.16, 37.16], [-1.95, 4.36, 37.0], [-9.61, 4.48, 36.35], [-2.46, 1.13, 35.52], [-3.84, 4.21, 34.89], [-1.62, 7.99, 34.65], [-1.65, 3.47, 34.59], [-2.43, 1.15, 32.91], [-2.24, 5.82, 32.76], [-9.55, -4.25, 32.73], [-1.46, 3.47, 32.13], [-3.9, 4.67, 31.54], [-1.89, 0.02, 30.73], [-3.07, 2.84, 30.52], [-9.24, 3.55, 30.65]], "largest_force_eV_per_A": 0.043}, "notes_on_the_results": {"warnings": ["Alone, the slab of PtO₂ has states deep in its gap, as a face that isn't fully reconstructed does. Its bare levels, the dipole and the work may therefore be far from a real surface's, and so may the line-up where the crystals hardly bond.", "The joined cell has rearranged, moving an atom of Si in PtSi by 2.9 Å, and another search could end elsewhere.", "The crystals have begun to react or mix, and the values include that. These atoms have lost at least half of their shortest bonds to their own crystal, and are bonded to the other: 1 O of PtO₂ (from Pt to Si) and 1 Si of PtSi (from Pt to O)."]}, "run_times": ["structure search with the learned potential PET-MAD and D3 (252 atoms): 770 s on 16 vCPUs (AMD EPYC).", "r²SCAN+rVV10 potentials and edges of a bulk crystal in our DFT code (6 atoms): 5 s on 16 vCPUs (AMD EPYC).", "HSE06 band edges of a bulk crystal in our DFT code (6 atoms): 6 s on 16 vCPUs (AMD EPYC).", "r²SCAN+rVV10 relaxation of a slab in our DFT code, 3 runs (72 to 252 atoms): 171 to 1,323 s each on 16 vCPUs (Intel Xeon).", "r²SCAN+rVV10 single point of a slab in our DFT code (252 atoms): 384 s on 60 vCPUs (Intel Xeon).", "r²SCAN+rVV10 single point of a slab in our DFT code, 2 runs (72 to 180 atoms): 98 to 464 s each on 16 vCPUs (Intel Xeon)."]}